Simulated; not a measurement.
{"formula": "BaPdF5", "space_group": "P-1", "property": "infrared spectrum", "method": {"name": "r²SCAN, from the harmonic vibrations at Γ and the Born charges", "program": "dft", "known_error": "In our tests of r²SCAN on 200 measured infrared and Raman lines of 41 crystals, half of the frequencies were within 1.6% and nine in ten within 7%, soft ones worst, but no intensity was compared with a measurement."}, "notes": ["By symmetry, the optical modes are 18Ag, seen in Raman spectra alone; and 21Au, seen in infrared spectra alone.", "Only a few kinds of bond are examined in naming a mode's motion, so it may also stretch others.", "The lines are at their harmonic, transverse frequencies. Stability away from Γ wasn't calculated. Intensities are areas, averaged over directions and for a mole of the formula as it's written. A relative one has the largest as 100, and is null where symmetry forbids the line. Only the main shares of the kinetic energy are given.", "The remaining notes are on the crystal's structure and ground state.", "In our tests on compounds of Rh, Ir, Pd, Pt or Au with oxygen or a halogen, the gap in r²SCAN was typically 30 to 50% narrower than HSE06's, which may itself be too wide."], "values": {"infrared_active_lines": 21, "strongest_line_cm-1": 531, "its_intensity_km_per_mol": 230, "total_intensity_km_per_mol": 1278, "highest_polar_longitudinal_frequency_cm-1": 621, "lines": [{"frequency_cm-1": 66, "symmetry": "Ag", "relative_intensity": null, "raman_active": true, "kinetic_energy": "Ba 88%"}, {"frequency_cm-1": 69, "symmetry": "Au", "relative_intensity": 4, "raman_active": false, "kinetic_energy": "Pd 46%, F 43%", "motion": "shifts PdF₆ groups"}, {"frequency_cm-1": 70, "symmetry": "Ag", "relative_intensity": null, "raman_active": true, "kinetic_energy": "Ba 91%"}, {"frequency_cm-1": 84, "symmetry": "Au", "relative_intensity": 1, "raman_active": false, "kinetic_energy": "Pd 60%, F 38%"}, {"frequency_cm-1": 95, "symmetry": "Au", "relative_intensity": 28, "raman_active": false, "kinetic_energy": "Ba 46%, Pd 36%, F 18%"}, {"frequency_cm-1": 102, "symmetry": "Au", "relative_intensity": 26, "raman_active": false, "kinetic_energy": "Pd 43%, Ba 37%, F 21%"}, {"frequency_cm-1": 103, "symmetry": "Ag", "relative_intensity": null, "raman_active": true, "kinetic_energy": "F 54%, Ba 46%"}, {"frequency_cm-1": 109, "symmetry": "Au", "relative_intensity": 31, "raman_active": false, "kinetic_energy": "Ba 49%, Pd 32%, F 19%"}, {"frequency_cm-1": 111, "symmetry": "Ag", "relative_intensity": null, "raman_active": true, "kinetic_energy": "F 84%, Ba 16%", "motion": "turns PdF₆ groups"}, {"frequency_cm-1": 113, "symmetry": "Au", "relative_intensity": 18, "raman_active": false, "kinetic_energy": "Pd 40%, Ba 31%, F 29%"}, {"frequency_cm-1": 134, "symmetry": "Ag", "relative_intensity": null, "raman_active": true, "kinetic_energy": "F 79%, Ba 21%", "motion": "turns PdF₆ groups"}, {"frequency_cm-1": 146, "symmetry": "Ag", "relative_intensity": null, "raman_active": true, "kinetic_energy": "F 94%", "motion": "turns PdF₄ groups"}, {"frequency_cm-1": 154, "symmetry": "Ag", "relative_intensity": null, "raman_active": true, "kinetic_energy": "F 81%, Ba 19%"}, {"frequency_cm-1": 175, "symmetry": "Ag", "relative_intensity": null, "raman_active": true, "kinetic_energy": "F 94%", "motion": "turns PdF₄ groups"}, {"frequency_cm-1": 201, "symmetry": "Au", "relative_intensity": 0, "raman_active": false, "kinetic_energy": "F 93%", "motion": "bends PdF₄ groups"}, {"frequency_cm-1": 211, "symmetry": "Ag", "relative_intensity": null, "raman_active": true, "kinetic_energy": "F 97%", "motion": "turns PdF₄ groups"}, {"frequency_cm-1": 212, "symmetry": "Au", "relative_intensity": 1, "raman_active": false, "kinetic_energy": "F 98%", "motion": "bends PdF₆ groups"}, {"frequency_cm-1": 238, "symmetry": "Ag", "relative_intensity": null, "raman_active": true, "kinetic_energy": "F 99%", "motion": "bends PdF₆ groups"}, {"frequency_cm-1": 239, "symmetry": "Au", "relative_intensity": 21, "raman_active": false, "kinetic_energy": "F 80%, Pd 19%", "motion": "bends PdF₄ groups"}, {"frequency_cm-1": 241, "symmetry": "Ag", "relative_intensity": null, "raman_active": true, "kinetic_energy": "F 100%", "motion": "bends PdF₆ groups"}, {"frequency_cm-1": 249, "symmetry": "Au", "relative_intensity": 7, "raman_active": false, "kinetic_energy": "F 89%", "motion": "bends PdF₄ groups"}, {"frequency_cm-1": 251, "symmetry": "Au", "relative_intensity": 5, "raman_active": false, "kinetic_energy": "F 97%", "motion": "bends PdF₆ groups"}, {"frequency_cm-1": 252, "symmetry": "Ag", "relative_intensity": null, "raman_active": true, "kinetic_energy": "F 99%", "motion": "bends PdF₄ groups"}, {"frequency_cm-1": 255, "symmetry": "Au", "relative_intensity": 4, "raman_active": false, "kinetic_energy": "F 95%", "motion": "bends PdF₆ groups"}, {"frequency_cm-1": 266, "symmetry": "Ag", "relative_intensity": null, "raman_active": true, "kinetic_energy": "F 100%", "motion": "bends PdF₆ groups"}, {"frequency_cm-1": 272, "symmetry": "Au", "relative_intensity": 4, "raman_active": false, "kinetic_energy": "F 87%", "motion": "bends PdF₆ groups"}, {"frequency_cm-1": 277, "symmetry": "Au", "relative_intensity": 15, "raman_active": false, "kinetic_energy": "F 90%", "motion": "bends PdF₄ groups"}, {"frequency_cm-1": 299, "symmetry": "Au", "relative_intensity": 8, "raman_active": false, "kinetic_energy": "F 85%", "motion": "bends PdF₆ groups"}, {"frequency_cm-1": 315, "symmetry": "Au", "relative_intensity": 7, "raman_active": false, "kinetic_energy": "F 81%, Pd 19%", "motion": "bends PdF₆ groups"}, {"frequency_cm-1": 448, "symmetry": "Ag", "relative_intensity": null, "raman_active": true, "kinetic_energy": "F 100%", "motion": "stretches Pd–F antisymmetrically"}, {"frequency_cm-1": 476, "symmetry": "Ag", "relative_intensity": null, "raman_active": true, "kinetic_energy": "F 100%", "motion": "stretches Pd–F"}, {"frequency_cm-1": 501, "symmetry": "Ag", "relative_intensity": null, "raman_active": true, "kinetic_energy": "F 100%", "motion": "stretches Pd–F symmetrically"}, {"frequency_cm-1": 509, "symmetry": "Au", "relative_intensity": 74, "raman_active": false, "kinetic_energy": "F 71%, Pd 29%", "motion": "stretches Pd–F antisymmetrically"}, {"frequency_cm-1": 531, "symmetry": "Au", "relative_intensity": 100, "raman_active": false, "kinetic_energy": "F 72%, Pd 28%", "motion": "stretches Pd–F antisymmetrically"}, {"frequency_cm-1": 532, "symmetry": "Ag", "relative_intensity": null, "raman_active": true, "kinetic_energy": "F 100%", "motion": "stretches Pd–F antisymmetrically"}, {"frequency_cm-1": 552, "symmetry": "Ag", "relative_intensity": null, "raman_active": true, "kinetic_energy": "F 100%", "motion": "stretches Pd–F"}, {"frequency_cm-1": 561, "symmetry": "Au", "relative_intensity": 78, "raman_active": false, "kinetic_energy": "F 70%, Pd 30%", "motion": "stretches Pd–F antisymmetrically"}, {"frequency_cm-1": 581, "symmetry": "Au", "relative_intensity": 74, "raman_active": false, "kinetic_energy": "F 69%, Pd 31%", "motion": "stretches Pd–F antisymmetrically"}, {"frequency_cm-1": 600, "symmetry": "Au", "relative_intensity": 49, "raman_active": false, "kinetic_energy": "F 70%, Pd 30%", "motion": "stretches Pd–F antisymmetrically"}]}, "structure": {"cell": {"a": 4.837, "b": 5.243, "c": 9.15, "alpha": 94.94, "beta": 102, "gamma": 111.59}, "sites": [["Ba", "2i", 0.1953, 0.5022, 0.768], ["Pd", "1a", 0, 0, 0], ["Pd", "1f", 0.5, 0, 0.5], ["F", "2i", 0.1046, 0.7894, 0.5312], ["F", "2i", 0.2177, 0.4066, 0.0708], ["F", "2i", 0.2796, 0.0325, 0.8686], ["F", "2i", 0.3103, 0.0671, 0.3072], ["F", "2i", 0.4512, 0.6567, 0.3832]], "relaxed_in": "r²SCAN", "starting_structure": "a guess, made by putting other elements into another crystal's structure, and relaxing or resizing it with learned potentials"}, "ground_state": {"method": "r²SCAN", "program": "dft", "energy_above_hull_meV_per_atom": 2, "magnetic_order": "none"}, "notes_on_the_results": {"notes": ["The Born charges, as means over directions and each element's atoms, are 2.79 for Ba, 2.14 for Pd and −0.99 for F. A line's dipole needn't follow from the mean Born charges, since their principal values run from −0.54 to 3.29 for Pd and from −1.80 to −0.38 for F.", "The remaining notes are on the crystal's structure and ground state.", "An estimate puts this formula's other structure higher. It rests on a stored DFT result in the DFT code's r²SCAN+rVV10, shifted by a fit to the scale of the DFT code's r²SCAN. Only the shift depends on a structure that a learned potential relaxed."]}, "run_times": {"this_property": ["r²SCAN DFPT Γ-point phonons, permittivity and Born charges with their ground state (14 atoms, 120 k-points, further k-points of its own for the field's response): 6.5 min on 16 vCPUs (Intel Xeon)."]}}